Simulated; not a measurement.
{"property": "energy of slip along a plane", "host": "C", "host_structure": "diamond-cubic", "slip": "slip by 1/2[1 -1 0] on (1 1 1), in the shuffle set", "condition": "−3% of normal strain", "series": ["The slip by 1/2[1 -1 0] on (1 1 1), in the shuffle set in diamond-cubic C, by normal strain"], "definition": "It's the generalised stacking-fault energy: the excess over the perfect crystal, for each unit of area, as the crystal above a plane slips on that below. Its highest value is the unstable fault energy, and isn't a dislocation's Peierls barrier. On the straight path the atoms and the cell relax only along the normal. Its second half mirrors its first. On the free path they also relax sideways, at right angles to the vector. No atom relaxes along the vector, and the plane keeps its smallest cell, so a lower route may exist. The strain lies along the normal, with the plane's lattice held. Every functional's energy is at r²SCAN's constant normal stress, and counts the work done against that, which is most of the strain's effect, so their agreement on it says little.", "method": "r²SCAN, with plane waves and PAW, in a leaning periodic cell of 22 atoms with no vacuum, and one slip plane in its 22 Å. The learned potential PET-MAD mapped 99 shifts, up to 0.9 Å to either side of the straight path, in the unstrained neutral crystal. Its lowest route gave the free path's starts. The plane waves faded out smoothly about a cutoff of 390 eV, with Gaussian smearing of 0.05 eV, and energies are taken to zero width. It was relaxed on 11×11×1 k-points, and its energy is on 18×18×1. The DFT code's search for lower electronic states ran on each final structure, and included magnetic ones. HSE06, PBEsol and LDA repeated the highest points as single points on r²SCAN's structures, at 390, 390 and 390 eV. The structures were scaled by 0.998 for PBEsol and 0.992 for LDA, which brings the pure host to that functional's own volume. HSE06 took the coarser mesh, and its energies add r²SCAN's change from that to the finer one. There is no spin–orbit coupling, and no vibration or temperature. Neighbours are listed out to 1.88 Å, or to 1.22 times the nearest one's distance if that is more.", "known_errors": "The energy of slip hasn't been checked against measurements. Cells half as long again moved six curves' tops by 0.3% on average. A search on a wider grid, with about four times the points, found no lower unbroken path for any of 20 curves drawn at random. The effect of strain or of carriers hasn't been checked against measurements.", "geometry_r2SCAN": {"vector_in_the_printed_cells_ang": [1.259, -2.18, 0.0], "its_length_ang": 2.517, "gap_between_the_atomic_planes_ang": 1.5}, "straight_path": {"highest_energy_mJ_per_m2": {"r2SCAN": 11221, "HSE06": 11964, "PBEsol": 10802, "LDA": 11080}, "agreement": "The methods agree on the sign. They span 1.16e+03, or 10% of their mean size.", "its_share_of_the_vector": 0.5, "steepest_slope_r2SCAN_GPa": 153.93, "curve_r2SCAN": {"share_of_the_vector": [0.1, 0.2, 0.3, 0.4, 0.5], "energy_mJ_per_m2": [831, 3275, 6923, 10251, 11221], "restoring_stress_GPa": [65.83, 126.25, 153.91, 89.12, 0.0], "expansion_along_the_normal_ang": [0.0, 0.03, 0.1, 0.25, 0.37], "gap_on_the_mesh_eV": [4.27, 3.39, 1.43, 0.0, 0.27], "largest_moment_muB": [0.0, 0.0, 0.0, 0.0, 0.32], "shortest_distance_across_the_plane_ang": ["C–C 1.52", "C–C 1.59", "C–C 1.76", "C–C 2.06", "C–C 2.33"]}, "at_the_highest_point_r2SCAN": {"on_the_coarser_mesh_mJ_per_m2": 11221, "nearest_inequivalent_atoms": [{"element": "C", "height_ang": -5.41, "neighbours_ang": "1 C at 1.500, 3 C at 1.535", "bader_charge_e": 0.0, "moment_muB": -0.0}, {"element": "C", "height_ang": -4.92, "neighbours_ang": "1 C at 1.502, 3 C at 1.535", "bader_charge_e": 0.0, "moment_muB": -0.0}, {"element": "C", "height_ang": -3.42, "neighbours_ang": "1 C at 1.502, 3 C at 1.533", "bader_charge_e": 0.0, "moment_muB": -0.01}, {"element": "C", "height_ang": -2.93, "neighbours_ang": "3 C at 1.533, 1 C at 1.539", "bader_charge_e": -0.02, "moment_muB": -0.04}, {"element": "C", "height_ang": -1.39, "neighbours_ang": "3 C at 1.511, 1 C at 1.539", "bader_charge_e": 0.08, "moment_muB": -0.03}, {"element": "C", "height_ang": -0.98, "neighbours_ang": "3 C at 1.511", "bader_charge_e": -0.06, "moment_muB": -0.32}], "cell_ang": [[2.517, 0.0, 0.0], [1.259, 2.18, 0.0], [0.629, 0.363, 22.298]], "atoms_ang": ["C 1.259 0.727 0.549", "C 2.517 1.453 1.043", "C 2.517 1.453 2.543", "C 3.776 2.180 3.037", "C 3.776 2.180 4.537", "C 1.259 0.727 5.030", "C 1.259 0.727 6.533", "C 2.517 1.453 7.021", "C 2.517 1.453 8.560", "C 3.776 2.180 8.972", "C 1.888 1.090 10.930", "C 3.146 1.817 11.343", "C 3.146 1.817 12.882", "C 0.629 0.363 13.370", "C 0.629 0.363 14.872", "C 1.888 1.090 15.366", "C 1.888 1.090 16.866", "C 3.146 1.817 17.360", "C 3.146 1.817 18.860", "C 0.629 0.363 19.354", "C 0.629 0.363 20.853", "C 1.888 1.090 21.347"]}}, "free_path": {"highest_energy_mJ_per_m2": {"r2SCAN": 10556, "HSE06": 11348, "PBEsol": 9922, "LDA": 10174}, "agreement": "The methods agree on the sign. They span 1.43e+03, or 14% of their mean size.", "its_share_of_the_vector": 0.5, "curve_r2SCAN": {"share_of_the_vector": [0.1, 0.2, 0.3, 0.4, 0.5, 0.6, 0.7, 0.8, 0.9], "energy_mJ_per_m2": [829, 3250, 6835, 9908, 10556, 9908, 6835, 3250, 829], "restoring_stress_GPa": [65.54, 124.56, 150.5, 67.91, 0.0, -67.91, -150.5, -124.56, -65.54], "expansion_along_the_normal_ang": [0.0, 0.03, 0.09, 0.24, 0.28, 0.24, 0.09, 0.03, 0.0], "move_to_the_side_ang": [-0.01, -0.06, -0.12, -0.3, -0.5, -0.3, -0.12, -0.06, -0.01], "gap_on_the_mesh_eV": [4.26, 3.28, 1.22, 0.0, 0.0, 0.0, 1.22, 3.28, 4.26], "shortest_distance_across_the_plane_ang": ["C–C 1.52", "C–C 1.59", "C–C 1.76", "C–C 2.06", "C–C 2.30", "C–C 2.06", "C–C 1.76", "C–C 1.59", "C–C 1.52"]}, "at_the_highest_point_r2SCAN": {"on_the_coarser_mesh_mJ_per_m2": 10540, "nearest_inequivalent_atoms": [{"element": "C", "height_ang": -3.37, "neighbours_ang": "1 C at 1.504, 3 C at 1.532", "bader_charge_e": 0.0}, {"element": "C", "height_ang": -2.89, "neighbours_ang": "3 C at 1.532, 1 C at 1.539", "bader_charge_e": -0.01}, {"element": "C", "height_ang": -1.35, "neighbours_ang": "1 C at 1.503, 2 C at 1.517, 1 C at 1.539", "bader_charge_e": 0.06}, {"element": "C", "height_ang": -0.93, "neighbours_ang": "1 C at 1.503, 2 C at 1.517", "bader_charge_e": -0.06}, {"element": "C", "height_ang": 1.35, "neighbours_ang": "1 C at 1.503, 2 C at 1.516, 1 C at 1.539", "bader_charge_e": 0.06}, {"element": "C", "height_ang": 2.89, "neighbours_ang": "3 C at 1.533, 1 C at 1.539", "bader_charge_e": -0.01}], "cell_ang": [[2.517, 0.0, 0.0], [1.259, 2.18, 0.0], [0.198, 0.114, 22.212]], "atoms_ang": ["C 1.411 0.814 0.597", "C 2.669 1.541 1.091", "C 2.669 1.541 2.591", "C 3.928 2.268 3.084", "C 3.928 2.268 4.585", "C 1.411 0.814 5.077", "C 1.411 0.814 6.581", "C 2.669 1.541 7.067", "C 2.657 1.534 8.606", "C 3.907 2.256 9.023", "C 1.629 0.941 10.890", "C 2.880 1.663 11.307", "C 2.867 1.655 12.846", "C 0.350 0.202 13.331", "C 0.350 0.202 14.836", "C 1.608 0.929 15.328", "C 1.608 0.928 16.829", "C 2.867 1.655 17.322", "C 2.867 1.655 18.822", "C 0.350 0.202 19.316", "C 0.350 0.202 20.815", "C 1.608 0.928 21.309"]}}, "perfect_crystal_r2SCAN": {"space_group": "Fd-3m (227)", "unstrained_cell_to_which_the_indices_refer": {"a_ang": 3.56, "b_ang": 3.56, "c_ang": 3.56, "alpha": 90.0, "beta": 90.0, "gamma": 90.0}, "bulk_modulus_at_fixed_shape_and_sites_GPa": 452, "unstrained_gap_eV": 4.36, "stress_xx_yy_zz_GPa_tension_positive": [-2.1, -2.1, -40.8], "atoms": [{"element": "C", "neighbours_ang": "1 C at 1.500, 3 C at 1.535", "bader_charge_e": 0.0}]}, "run_times": ["r²SCAN relaxation of the perfect crystal, in the DFT code (2 atoms): 6 s on 8 vCPUs (AMD EPYC).", "a search of paths of slip on the learned potential PET-MAD (12 atoms): 23 s on 16 vCPUs (AMD EPYC).", "r²SCAN single points of the perfect crystal, in the DFT code (22 atoms): 58 s on 8 vCPUs (Intel Xeon).", "r²SCAN relaxations and single points along a slip, in the DFT code, 3 runs (22 atoms): 36 to 976 s each on 16 vCPUs (AMD EPYC, Intel Xeon).", "HSE06 single points on r²SCAN's structures, in the DFT code (22 atoms): 303 s on 16 vCPUs (Intel Xeon).", "PBEsol search for the perfect crystal's volume, in the DFT code (2 atoms): 3 s on 8 vCPUs (AMD EPYC).", "PBEsol single points on r²SCAN's structures, in the DFT code (22 atoms): 99 s on 16 vCPUs (Intel Xeon).", "LDA search for the perfect crystal's volume, in the DFT code (2 atoms): 3 s on 8 vCPUs (AMD EPYC).", "LDA single points on r²SCAN's structures, in the DFT code (22 atoms): 91 s on 16 vCPUs (Intel Xeon)."]}